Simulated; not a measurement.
{"series": "Cs in amorphous films", "what_changes": "the film", "about": "These values are gathered from the members' own records, and the series may have further members that aren't given here. A pair of members is compared in the methods that have both. The methods disagree on it if two put it in opposite orders, each by more than any stated margin, and it's otherwise too close to tell if one is within that margin. Signs are counted likewise. A percentage is null where the mean size is within the margin. Agreement between methods doesn't show that they're right.", "quantities": [{"quantity": "the energy of solution from its own crystal, at the stablest charge with the Fermi level at mid-gap, in eV", "methods_and_checks": ["Plane-wave PAW DFT, at Γ, as means over one to four periodic amorphous cells. The cells were quenched by a learned potential, or built by bond switching with an assumed chemistry and annealed by one, and then relaxed by DFT. r²SCAN found the structures. The other methods are single points at its lowest sites and its one or two highest tops, and may themselves prefer others. DD-PBE0 is PBE0 with 1/ε∞ of exact exchange. The guest is one added atom, and a charge is the whole cell's. No energy of solution was checked against a measurement. Mid-gap is at another absolute energy in each film. A missed site leaves an energy too high, most often for a metal that reacts with the film."], "members": [{"member": "amorphous AlN", "note": "Its charge is +1. r²SCAN's cells give 3.11, 2.11 and 2.75. Some have doubts on their site or state.", "r²SCAN+rVV10": 2.23, "PBEsol": 1.94}, {"member": "amorphous Al₂O₃", "note": "Its charge is +1. r²SCAN's cells give -0.00, -1.23, 0.12 and -0.02. Some have doubts on their site or state.", "r²SCAN": -0.28, "r²SCAN+rVV10": -0.76, "PBEsol": -0.58}, {"member": "amorphous Al₂SiO₅", "note": "Its charge is +1. r²SCAN's cells give -1.00 and -1.43.", "r²SCAN": -1.21, "r²SCAN+rVV10": -1.63, "PBEsol": -1.28}, {"member": "amorphous Al₃O₃N", "r²SCAN+rVV10": 1.15, "PBEsol": 1.01}, {"member": "amorphous As₂Se₃", "note": "Its charge is +1. r²SCAN's cells give -2.23 and -2.32.", "r²SCAN": -2.28, "r²SCAN+rVV10": -2.59, "PBEsol": -2.35}, {"member": "amorphous CaMgSi₂O₆", "note": "Its charge is +1. r²SCAN's cells give -1.61 and -1.34.", "PBEsol": -1.51}, {"member": "amorphous Ga₂O₃", "note": "Its charge is +1. r²SCAN's cells give -2.77 and -2.72.", "r²SCAN": -2.75, "r²SCAN+rVV10": -3.24, "PBEsol": -2.79}, {"member": "amorphous GeO₂", "note": "Its charge is +1. r²SCAN's cells give -4.30 and -4.26.", "r²SCAN": -4.28, "r²SCAN+rVV10": -4.55, "PBEsol": -3.99}, {"member": "amorphous GeSe", "note": "Its charge is +1. r²SCAN's cells give -2.47 and -1.76.", "r²SCAN": -2.11, "r²SCAN+rVV10": -2.43}, {"member": "amorphous GeSe₂", "note": "Its charge is +1. r²SCAN's cells give -2.74, -2.72 and -2.87. Some have doubts on their site or state.", "r²SCAN": -2.78, "r²SCAN+rVV10": -3.05, "PBEsol": -2.59}, {"member": "amorphous GeS₂", "note": "Its charge is +1. r²SCAN's cells give -2.49 and -2.80. The search found the cell lower at mid-gap at charge 0, which has no value. Some have doubts on their site or state.", "r²SCAN": -2.65, "r²SCAN+rVV10": -2.9, "PBEsol": -2.49}, {"member": "amorphous Ge₂As₃Se₅", "note": "Its charge is +1. r²SCAN's cells give -2.36 and -2.04. Some have doubts on their site or state.", "r²SCAN": -2.2, "r²SCAN+rVV10": -2.5, "PBEsol": -2.15}, {"member": "amorphous HfAl₂O₅", "note": "Its charge is +1. r²SCAN's cells give 0.35 and 0.14. Some have doubts on their site or state.", "r²SCAN": 0.24, "PBEsol": -0.09}, {"member": "amorphous HfO₂", "note": "Its charge is +1. r²SCAN's cells give 1.24, 0.55, -0.51 and -1.20. Some have doubts on their site or state.", "r²SCAN+rVV10": -0.52, "PBEsol": -0.26}, {"member": "amorphous HfSiO₄", "note": "Its charge is +1. r²SCAN's cells give -3.20, -2.65 and -3.00.", "r²SCAN": -2.95, "r²SCAN+rVV10": -3.33}, {"member": "amorphous Hf₂Si₂O₅N₂", "note": "Its charge is +1. r²SCAN's cells give -0.79 and -2.53. Some have doubts on their site or state.", "r²SCAN": -1.66, "PBEsol": -1.63}, {"member": "amorphous InGaZnO₄", "note": "Its charge is +1. r²SCAN's cells give -1.27, -0.77 and -1.63.", "r²SCAN+rVV10": -1.72, "PBEsol": -1.41}, {"member": "amorphous In₂O₃", "note": "Its charge is +1. r²SCAN's cells give 0.68 and -0.87.", "r²SCAN+rVV10": -0.6, "PBEsol": -0.5}, {"member": "amorphous LaAlO₃", "note": "Its charge is +1. r²SCAN's cells give 0.51 and -0.55.", "r²SCAN+rVV10": -0.48, "PBEsol": -0.33}, {"member": "amorphous La₂Hf₂O₇", "note": "Its charge is +1. r²SCAN's cells give 0.12 and 0.04.", "r²SCAN": 0.08, "r²SCAN+rVV10": -0.43, "PBEsol": -0.24}, {"member": "amorphous La₂O₃", "note": "Its charge is +1. r²SCAN's cells give -0.51. Cell 2 partly crystallised and is left out, though other metals' means in this film may include it. Cell 3 partly crystallised and is left out, though other metals' means in this film may include it.", "r²SCAN": -0.51, "r²SCAN+rVV10": -0.93, "PBEsol": -1.07}, {"member": "amorphous La₂Si₂O₇", "note": "Its charge is +1. r²SCAN's cells give -1.43 and -0.99.", "r²SCAN": -1.21, "r²SCAN+rVV10": -1.69, "PBEsol": -1.41}, {"member": "amorphous MgAl₂O₄", "note": "Its charge is +1. r²SCAN's cells give 1.58 and -0.83.", "r²SCAN": 0.37, "r²SCAN+rVV10": -0.05, "PBEsol": 0.08}, {"member": "amorphous MgSiO₃", "note": "Its charge is +1. r²SCAN's cells give -1.76 and -2.01. Some have doubts on their site or state.", "r²SCAN+rVV10": -2.3}, {"member": "amorphous Na₂Si₂O₅", "note": "Its charge is +1. r²SCAN's cells give -1.60 and -1.72.", "r²SCAN": -1.66, "r²SCAN+rVV10": -2.02, "PBEsol": -1.51}, {"member": "amorphous Nb₂O₅", "note": "Its charge is +1. r²SCAN's cells give -3.63 and -3.61.", "r²SCAN": -3.62, "r²SCAN+rVV10": -4.09, "PBEsol": -3.47}, {"member": "amorphous Sc₂O₃", "note": "Its charge is +1. r²SCAN's cells give 0.91 and -0.54.", "r²SCAN+rVV10": -0.28}, {"member": "amorphous SiBCN with 8% H", "note": "Its charge is +1. r²SCAN's cells give -1.96, -1.91 and -2.06. Some have doubts on their site or state.", "r²SCAN+rVV10": -2.33, "PBEsol": -1.77}, {"member": "amorphous SiOCN with 11% H", "note": "Its charge is +1. r²SCAN's cells give -1.90, -1.92 and -2.02.", "r²SCAN": -1.95, "r²SCAN+rVV10": -2.27, "PBEsol": -1.76}, {"member": "amorphous SiO₂", "note": "Its charge is +1. r²SCAN's cells give -2.69, -2.60, -2.71 and -2.65.", "r²SCAN+rVV10": -2.96, "PBEsol": -2.39}, {"member": "amorphous SiO₂ of low density", "r²SCAN": -2.62, "r²SCAN+rVV10": -2.82, "PBEsol": -2.38}, {"member": "amorphous SiO₂ of ordinary density, built by bond switching", "note": "Its charge is +1. r²SCAN's cells give -2.77 and -2.79.", "r²SCAN": -2.78, "r²SCAN+rVV10": -3.07, "PBEsol": -2.51}, {"member": "amorphous SiO₂ with one OH group to six Si", "note": "Its charge is +1. r²SCAN's cells give -2.76, -3.04 and -2.87.", "r²SCAN": -2.89, "r²SCAN+rVV10": -3.19, "PBEsol": -2.65}, {"member": "amorphous SiOₓ with x = 1.5", "note": "Its charge is +1. r²SCAN's cells give -2.00 and -1.78. Some have doubts on their site or state.", "r²SCAN+rVV10": -2.17, "PBEsol": -1.64}, {"member": "amorphous SiOₓ with x = 1.75", "note": "Its charge is +1. r²SCAN's cells give -1.80 and -2.04.", "r²SCAN": -1.92, "r²SCAN+rVV10": -2.21, "PBEsol": -1.72}, {"member": "amorphous Si₂N₂O", "note": "Its charge is +1. r²SCAN's cells give -1.32, -1.04 and -0.21. Some have doubts on their site or state.", "r²SCAN": -0.86, "r²SCAN+rVV10": -1.3, "PBEsol": -0.94}, {"member": "amorphous Si₃N₄", "note": "Its charge is +1. r²SCAN's cells give 0.20, 3.37, 0.95 and 0.34. Some have doubts on their site or state.", "r²SCAN": 1.21, "PBEsol": 0.76}, {"member": "amorphous Si₄O₅N₂", "note": "Its charge is +1. r²SCAN's cells give -2.21 and -1.88.", "r²SCAN": -2.04, "r²SCAN+rVV10": -2.39, "PBEsol": -1.9}, {"member": "amorphous SnO₂", "r²SCAN+rVV10": -2.47, "PBEsol": -2.04}, {"member": "amorphous SrTiO₃", "note": "Its charge is +1. r²SCAN's cells give -1.49 and -0.70.", "r²SCAN": -1.1, "r²SCAN+rVV10": -1.51, "PBEsol": -1.14}, {"member": "amorphous Ta₂O₅", "note": "Its charge is +1. r²SCAN's cells give -3.15, -2.32 and -2.42. Some have doubts on their site or state.", "r²SCAN": -2.63, "r²SCAN+rVV10": -3.07, "PBEsol": -2.57}, {"member": "amorphous Ta₃N₅", "note": "Its charge is +1. r²SCAN's cells give -0.59 and -0.54.", "r²SCAN": -0.57, "r²SCAN+rVV10": -1.09, "PBEsol": -1.06}, {"member": "amorphous TeO₂", "note": "Its charge is +1. r²SCAN's cells give -1.77 and -2.54.", "r²SCAN": -2.15, "r²SCAN+rVV10": -2.57, "PBEsol": -2.37}, {"member": "amorphous TiO₂", "note": "Its charge is +1. r²SCAN's cells give -2.46, -2.86 and -2.07.", "r²SCAN": -2.46, "r²SCAN+rVV10": -2.91, "PBEsol": -2.41}, {"member": "amorphous TiSi₂O₆", "note": "Its charge is +1. r²SCAN's cells give -3.72 and -4.06.", "r²SCAN": -3.89, "r²SCAN+rVV10": -4.18, "PBEsol": -3.52}, {"member": "amorphous WO₃", "note": "Its charge is +1. r²SCAN's cells give -5.46 and -5.49.", "r²SCAN": -5.48, "r²SCAN+rVV10": -5.54, "PBEsol": -5.02}, {"member": "amorphous Y₂O₃", "note": "Its charge is +1. r²SCAN's cells give 0.81. Cell 1 partly crystallised and is left out, though other metals' means in this film may include it.", "r²SCAN": 0.81, "r²SCAN+rVV10": 0.36}, {"member": "amorphous Y₂Si₂O₇", "note": "Its charge is +1. r²SCAN's cells give -1.55 and -1.17.", "r²SCAN+rVV10": -1.84, "PBEsol": -1.4}, {"member": "amorphous ZnSnO₃", "note": "Its charge is +1. r²SCAN's cells give -0.29 and -1.08.", "r²SCAN+rVV10": -1.21, "PBEsol": -0.99}, {"member": "amorphous Zn₂SiO₄", "note": "Its charge is +1. r²SCAN's cells give -1.69 and -2.68. Some have doubts on their site or state.", "r²SCAN": -2.19, "PBEsol": -2.23}, {"member": "amorphous ZrO₂", "note": "Its charge is +1. r²SCAN's cells give 0.89, -0.53 and 0.26.", "r²SCAN+rVV10": -0.26}, {"member": "amorphous ZrSiO₄", "note": "Its charge is +1. r²SCAN's cells give -2.59 and -3.18.", "r²SCAN": -2.88, "r²SCAN+rVV10": -3.26, "PBEsol": -2.73}, {"member": "amorphous Zr₂Al₂O₇", "note": "Its charge is +1. r²SCAN's cells give 0.67 and -1.25.", "r²SCAN+rVV10": -0.76, "PBEsol": -0.58}, {"member": "borophosphosilicate glass with three B and two P to 14 Si", "note": "Its charge is +1. r²SCAN's cells give -2.56 and -2.58.", "r²SCAN": -2.57, "r²SCAN+rVV10": -2.9, "PBEsol": -2.34}, {"member": "borosilicate glass with four B to 15 Si", "note": "Its charge is +1. r²SCAN's cells give -2.59 and -2.70.", "r²SCAN": -2.65, "r²SCAN+rVV10": -2.95, "PBEsol": -2.35}, {"member": "densified amorphous SiO₂", "note": "Its charge is +1. r²SCAN's cells give -1.71 and -2.72.", "r²SCAN": -2.22, "r²SCAN+rVV10": -2.6, "PBEsol": -2.05}, {"member": "fluorosilicate glass (SiOF) with 7% F", "note": "Its charge is +1. r²SCAN's cells give -2.92, -2.88 and -2.77.", "r²SCAN": -2.86, "r²SCAN+rVV10": -3.16, "PBEsol": -2.56}, {"member": "hydrogenated amorphous carbon (a-C:H) with 36% H", "note": "Its charge is +1. r²SCAN's cells give -0.28 and -0.93. Some have doubts on their site or state.", "r²SCAN": -0.6, "r²SCAN+rVV10": -0.95, "PBEsol": -0.48}, {"member": "hydrogenated amorphous silicon carbide (SiC:H) with 42% H", "note": "Its charge is +1. r²SCAN's cells give -0.27, -0.01 and -0.74.", "r²SCAN": -0.34, "PBEsol": -0.36}, {"member": "hydrogenated amorphous silicon carbonitride (SiCN:H) with 21% H", "note": "Its charge is +1. r²SCAN's cells give -0.33 and -1.05. Some have doubts on their site or state.", "r²SCAN": -0.69, "r²SCAN+rVV10": -1.05}, {"member": "hydrogenated amorphous silicon carbonitride (SiCN:H) with 39% H", "note": "Its charge is +1. r²SCAN's cells give -0.75, -0.85, -0.87 and -0.88. Some have doubts on their site or state.", "r²SCAN": -0.84, "r²SCAN+rVV10": -1.14, "PBEsol": -0.74}, {"member": "hydrogenated amorphous silicon nitride (SiN:H) with 20% H", "note": "Its charge is +1. r²SCAN's cells give -0.63, -0.63, -0.63 and -1.40. Some have doubts on their site or state.", "r²SCAN": -0.82, "PBEsol": -0.82}, {"member": "hydrogenated amorphous silicon, with 10% H", "note": "Its charge is +1. r²SCAN's cells give -1.56, -0.29 and -1.88. Some have doubts on their site or state.", "r²SCAN": -1.24, "r²SCAN+rVV10": -1.55, "PBEsol": -1.3}, {"member": "organosilicate glass (SiCOH) with CH₂ as a quarter of its bridges", "note": "Its charge is +1. r²SCAN's cells give -1.91, -1.87 and -1.63.", "r²SCAN": -1.8, "r²SCAN+rVV10": -2.1}, {"member": "organosilicate glass (SiCOH) with one methyl group to three Si", "note": "Its charge is +1. r²SCAN's cells give -2.22, -2.09 and -2.15.", "r²SCAN+rVV10": -2.42, "PBEsol": -1.91}, {"member": "organosilicate glass (SiCOH) with two methyl groups to three Si", "note": "Its charge is +1. r²SCAN's cells give -2.00, -2.38, -2.08 and -2.20.", "r²SCAN": -2.17, "r²SCAN+rVV10": -2.47, "PBEsol": -1.94}, {"member": "phosphosilicate glass with one P to eight Si", "note": "Its charge is +1. r²SCAN's cells give -2.24, -2.68 and -2.40.", "r²SCAN": -2.44, "r²SCAN+rVV10": -2.76, "PBEsol": -2.21}, {"member": "porous organosilicate glass (SiCOH) with two methyl groups to three Si", "note": "Its charge is +1. r²SCAN's cells give -2.20, -2.01 and -1.82.", "r²SCAN": -2.01, "r²SCAN+rVV10": -2.21, "PBEsol": -1.82}, {"member": "silicon-rich hydrogenated amorphous silicon nitride (SiN:H) with 13% H", "note": "Its charge is +1. r²SCAN's cells give -1.32 and -0.97. Some have doubts on their site or state.", "r²SCAN": -1.14, "r²SCAN+rVV10": -1.52, "PBEsol": -1.04}]}, {"quantity": "the energy of solution from the free atom, at the stablest charge with the Fermi level at mid-gap, in eV", "methods_and_checks": ["Plane-wave PAW DFT, at Γ, as means over one to four periodic amorphous cells. The cells were quenched by a learned potential, or built by bond switching with an assumed chemistry and annealed by one, and then relaxed by DFT. r²SCAN found the structures. The other methods are single points at its lowest sites and its one or two highest tops, and may themselves prefer others. DD-PBE0 is PBE0 with 1/ε∞ of exact exchange. The guest is one added atom, and a charge is the whole cell's. No energy of solution was checked against a measurement. Mid-gap is at another absolute energy in each film. A missed site leaves an energy too high, most often for a metal that reacts with the film."], "members": [{"member": "amorphous AlN", "note": "Its charge is +1. r²SCAN's cells give 2.44, 1.43 and 2.08. Some have doubts on their site or state.", "r²SCAN+rVV10": 1.46, "PBEsol": 1.16, "HSE06": 1.79, "DD-PBE0": 1.79}, {"member": "amorphous Al₂O₃", "note": "Its charge is +1. r²SCAN's cells give -0.68, -1.90, -0.55 and -0.70. Some have doubts on their site or state.", "r²SCAN+rVV10": -1.53, "PBEsol": -1.35, "HSE06": -0.89, "DD-PBE0": -1.19}, {"member": "amorphous Al₂SiO₅", "note": "Its charge is +1. r²SCAN's cells give -1.67 and -2.10.", "r²SCAN+rVV10": -2.4, "PBEsol": -2.05, "HSE06": -1.82, "DD-PBE0": -2.24}, {"member": "amorphous Al₃O₃N", "r²SCAN+rVV10": 0.38, "PBEsol": 0.24, "HSE06": 0.86}, {"member": "amorphous As₂Se₃", "note": "Its charge is +1. r²SCAN's cells give -2.91 and -2.99.", "r²SCAN": -2.95, "r²SCAN+rVV10": -3.36, "PBEsol": -3.12, "HSE06": -2.74, "DD-PBE0": -2.63}, {"member": "amorphous CaMgSi₂O₆", "note": "Its charge is +1. r²SCAN's cells give -2.29 and -2.01.", "r²SCAN": -2.15, "PBEsol": -2.29, "HSE06": -2.02, "DD-PBE0": -2.45}, {"member": "amorphous Ga₂O₃", "note": "Its charge is +1. r²SCAN's cells give -3.45 and -3.40.", "r²SCAN": -3.42, "r²SCAN+rVV10": -4.01, "PBEsol": -3.56, "HSE06": -3.1, "DD-PBE0": -3.24}, {"member": "amorphous GeO₂", "note": "Its charge is +1. r²SCAN's cells give -4.98 and -4.93.", "r²SCAN": -4.96, "r²SCAN+rVV10": -5.32, "PBEsol": -4.76, "HSE06": -4.89, "DD-PBE0": -5.17}, {"member": "amorphous GeSe", "note": "Its charge is +1. r²SCAN's cells give -3.14 and -2.43.", "r²SCAN": -2.79, "r²SCAN+rVV10": -3.2, "PBEsol": -2.93, "HSE06": -2.53, "DD-PBE0": -2.45}, {"member": "amorphous GeSe₂", "note": "Its charge is +1. r²SCAN's cells give -3.42, -3.39 and -3.55. Some have doubts on their site or state.", "r²SCAN": -3.45, "r²SCAN+rVV10": -3.81, "PBEsol": -3.37, "HSE06": -3.21, "DD-PBE0": -3.17}, {"member": "amorphous GeS₂", "note": "Its charge is +1. r²SCAN's cells give -3.17 and -3.47. The search found the cell lower at mid-gap at charge 0, which has no value. Some have doubts on their site or state.", "r²SCAN": -3.32, "r²SCAN+rVV10": -3.67, "PBEsol": -3.26, "HSE06": -3.12, "DD-PBE0": -3.12}, {"member": "amorphous Ge₂As₃Se₅", "note": "Its charge is +1. r²SCAN's cells give -3.04 and -2.71. Some have doubts on their site or state.", "r²SCAN": -2.87, "r²SCAN+rVV10": -3.27, "PBEsol": -2.93, "HSE06": -2.68, "DD-PBE0": -2.55}, {"member": "amorphous HfAl₂O₅", "note": "Its charge is +1. r²SCAN's cells give -0.33 and -0.54. Some have doubts on their site or state.", "r²SCAN": -0.43, "r²SCAN+rVV10": -1.0, "PBEsol": -0.86, "HSE06": -0.39, "DD-PBE0": -0.57}, {"member": "amorphous HfO₂", "note": "Its charge is +1. r²SCAN's cells give 0.57, -0.13, -1.19 and -1.87. Some have doubts on their site or state.", "r²SCAN+rVV10": -1.29, "PBEsol": -1.04, "HSE06": -0.41, "DD-PBE0": -0.42}, {"member": "amorphous HfSiO₄", "note": "Its charge is +1. r²SCAN's cells give -3.88, -3.33 and -3.67.", "r²SCAN": -3.63, "r²SCAN+rVV10": -4.1, "PBEsol": -3.43, "HSE06": -3.43, "DD-PBE0": -3.62}, {"member": "amorphous Hf₂Si₂O₅N₂", "note": "Its charge is +1. r²SCAN's cells give -1.46 and -3.21. Some have doubts on their site or state.", "r²SCAN": -2.33, "r²SCAN+rVV10": -2.9, "PBEsol": -2.41, "HSE06": -2.04, "DD-PBE0": -2.11}, {"member": "amorphous InGaZnO₄", "r²SCAN+rVV10": -2.49, "PBEsol": -2.19, "HSE06": -1.62, "DD-PBE0": -1.7}, {"member": "amorphous In₂O₃", "r²SCAN+rVV10": -1.37, "PBEsol": -1.28, "HSE06": -0.82, "DD-PBE0": -0.81}, {"member": "amorphous LaAlO₃", "r²SCAN": -0.69, "r²SCAN+rVV10": -1.25, "PBEsol": -1.11, "HSE06": -0.56, "DD-PBE0": -0.69}, {"member": "amorphous La₂Hf₂O₇", "note": "Its charge is +1. r²SCAN's cells give -0.55 and -0.64.", "r²SCAN": -0.6, "PBEsol": -1.02, "HSE06": -0.42, "DD-PBE0": -0.44}, {"member": "amorphous La₂O₃", "note": "Its charge is +1. r²SCAN's cells give -1.18. Cell 2 partly crystallised and is left out, though other metals' means in this film may include it. Cell 3 partly crystallised and is left out, though other metals' means in this film may include it.", "r²SCAN": -1.18, "r²SCAN+rVV10": -1.7, "PBEsol": -1.84}, {"member": "amorphous La₂Si₂O₇", "note": "Its charge is +1. r²SCAN's cells give -2.11 and -1.66.", "r²SCAN": -1.88, "r²SCAN+rVV10": -2.46, "PBEsol": -2.18, "HSE06": -1.57, "DD-PBE0": -1.75}, {"member": "amorphous MgAl₂O₄", "note": "Its charge is +1. r²SCAN's cells give 0.91 and -1.51.", "r²SCAN": -0.3, "r²SCAN+rVV10": -0.82, "PBEsol": -0.7, "HSE06": -0.35, "DD-PBE0": -0.75}, {"member": "amorphous MgSiO₃", "note": "Its charge is +1. r²SCAN's cells give -2.44 and -2.68. Some have doubts on their site or state.", "r²SCAN": -2.56, "r²SCAN+rVV10": -3.07, "PBEsol": -2.67, "HSE06": -2.43, "DD-PBE0": -2.78}, {"member": "amorphous Na₂Si₂O₅", "note": "Its charge is +1. r²SCAN's cells give -2.27 and -2.40.", "r²SCAN": -2.33, "r²SCAN+rVV10": -2.79, "PBEsol": -2.28, "HSE06": -2.22, "DD-PBE0": -2.65}, {"member": "amorphous Nb₂O₅", "note": "Its charge is +1. r²SCAN's cells give -4.31 and -4.29.", "r²SCAN": -4.3, "r²SCAN+rVV10": -4.86, "PBEsol": -4.25, "HSE06": -3.8, "DD-PBE0": -3.79}, {"member": "amorphous Sc₂O₃", "r²SCAN+rVV10": -1.05, "PBEsol": -0.98, "HSE06": -0.14, "DD-PBE0": -0.16}, {"member": "amorphous SiBCN with 8% H", "note": "Its charge is +1. r²SCAN's cells give -2.64, -2.59 and -2.74. Some have doubts on their site or state.", "r²SCAN": -2.65, "r²SCAN+rVV10": -3.1, "PBEsol": -2.55, "HSE06": -2.46, "DD-PBE0": -2.51}, {"member": "amorphous SiOCN with 11% H", "note": "Its charge is +1. r²SCAN's cells give -2.58, -2.59 and -2.69.", "r²SCAN": -2.62, "r²SCAN+rVV10": -3.04, "PBEsol": -2.53, "HSE06": -2.53, "DD-PBE0": -2.69}, {"member": "amorphous SiO₂", "note": "Its charge is +1. r²SCAN's cells give -3.37, -3.27, -3.39 and -3.32.", "r²SCAN": -3.34, "r²SCAN+rVV10": -3.73, "PBEsol": -3.17, "HSE06": -3.35, "DD-PBE0": -3.8}, {"member": "amorphous SiO₂ of low density", "note": "Its charge is +1. r²SCAN's cells give -3.33 and -3.25.", "r²SCAN": -3.29, "r²SCAN+rVV10": -3.59, "PBEsol": -3.15, "HSE06": -3.41, "DD-PBE0": -3.94}, {"member": "amorphous SiO₂ of ordinary density, built by bond switching", "note": "Its charge is +1. r²SCAN's cells give -3.44 and -3.47.", "r²SCAN": -3.45, "r²SCAN+rVV10": -3.84, "PBEsol": -3.29, "HSE06": -3.48, "DD-PBE0": -3.91}, {"member": "amorphous SiO₂ with one OH group to six Si", "note": "Its charge is +1. r²SCAN's cells give -3.43, -3.72 and -3.55.", "r²SCAN": -3.57, "r²SCAN+rVV10": -3.96, "PBEsol": -3.42, "HSE06": -3.59, "DD-PBE0": -4.01}, {"member": "amorphous SiOₓ with x = 1.5", "note": "Its charge is +1. r²SCAN's cells give -2.67 and -2.45. Some have doubts on their site or state.", "r²SCAN": -2.56, "r²SCAN+rVV10": -2.94, "PBEsol": -2.41, "HSE06": -2.29, "DD-PBE0": -2.43}, {"member": "amorphous SiOₓ with x = 1.75", "note": "Its charge is +1. r²SCAN's cells give -2.47 and -2.72.", "r²SCAN": -2.59, "r²SCAN+rVV10": -2.98, "PBEsol": -2.49, "HSE06": -2.39, "DD-PBE0": -2.6}, {"member": "amorphous Si₂N₂O", "note": "Its charge is +1. r²SCAN's cells give -2.00, -1.72 and -0.89. Some have doubts on their site or state.", "r²SCAN": -1.53, "r²SCAN+rVV10": -2.07, "PBEsol": -1.71}, {"member": "amorphous Si₃N₄", "note": "Its charge is +1. r²SCAN's cells give -0.47, 2.69, 0.27 and -0.33. Some have doubts on their site or state.", "r²SCAN": 0.54, "r²SCAN+rVV10": 0.01, "PBEsol": -0.01, "HSE06": 0.48}, {"member": "amorphous Si₄O₅N₂", "note": "Its charge is +1. r²SCAN's cells give -2.89 and -2.55.", "r²SCAN": -2.72, "r²SCAN+rVV10": -3.16, "PBEsol": -2.68, "HSE06": -2.59, "DD-PBE0": -2.82}, {"member": "amorphous SnO₂", "note": "Its charge is +1. r²SCAN's cells give -2.80 and -2.51.", "r²SCAN+rVV10": -3.24, "PBEsol": -2.81, "HSE06": -2.84, "DD-PBE0": -2.81}, {"member": "amorphous SrTiO₃", "note": "Its charge is +1. r²SCAN's cells give -2.17 and -1.38.", "r²SCAN": -1.77, "r²SCAN+rVV10": -2.28, "PBEsol": -1.92, "HSE06": -1.52}, {"member": "amorphous Ta₂O₅", "note": "Its charge is +1. r²SCAN's cells give -3.82, -2.99 and -3.09. Some have doubts on their site or state.", "r²SCAN": -3.3, "r²SCAN+rVV10": -3.84, "PBEsol": -3.34, "HSE06": -3.12, "DD-PBE0": -3.11}, {"member": "amorphous Ta₃N₅", "r²SCAN": -1.24, "r²SCAN+rVV10": -1.86, "PBEsol": -1.84, "HSE06": -1.21, "DD-PBE0": -0.97}, {"member": "amorphous TeO₂", "note": "Its charge is +1. r²SCAN's cells give -2.44 and -3.21.", "r²SCAN": -2.83, "r²SCAN+rVV10": -3.34, "PBEsol": -3.15, "HSE06": -2.67, "DD-PBE0": -2.64}, {"member": "amorphous TiO₂", "note": "Its charge is +1. r²SCAN's cells give -3.13, -3.53 and -2.74.", "r²SCAN": -3.14, "r²SCAN+rVV10": -3.68, "PBEsol": -3.19, "HSE06": -2.92, "DD-PBE0": -2.77}, {"member": "amorphous TiSi₂O₆", "note": "Its charge is +1. r²SCAN's cells give -4.40 and -4.73.", "r²SCAN": -4.56, "r²SCAN+rVV10": -4.95, "PBEsol": -4.3, "HSE06": -4.31, "DD-PBE0": -4.54}, {"member": "amorphous WO₃", "note": "Its charge is +1. r²SCAN's cells give -6.14 and -6.16.", "r²SCAN": -6.15, "r²SCAN+rVV10": -6.31, "PBEsol": -5.79, "HSE06": -6.31, "DD-PBE0": -6.41}, {"member": "amorphous Y₂O₃", "note": "Its charge is +1. r²SCAN's cells give 0.14. Cell 1 partly crystallised and is left out, though other metals' means in this film may include it.", "r²SCAN": 0.14, "r²SCAN+rVV10": -0.41, "PBEsol": -0.48, "HSE06": 0.15, "DD-PBE0": 0.08}, {"member": "amorphous Y₂Si₂O₇", "note": "Its charge is +1. r²SCAN's cells give -2.22 and -1.85.", "r²SCAN": -2.03, "r²SCAN+rVV10": -2.61, "PBEsol": -2.18, "HSE06": -1.84, "DD-PBE0": -2.04}, {"member": "amorphous ZnSnO₃", "note": "Its charge is +1. r²SCAN's cells give -0.96 and -1.75.", "PBEsol": -1.77, "HSE06": -1.14, "DD-PBE0": -1.19}, {"member": "amorphous Zn₂SiO₄", "note": "Its charge is +1. r²SCAN's cells give -2.37 and -3.36. Some have doubts on their site or state.", "r²SCAN": -2.86, "r²SCAN+rVV10": -3.43, "PBEsol": -3.0, "HSE06": -2.64, "DD-PBE0": -2.88}, {"member": "amorphous ZrO₂", "note": "Its charge is +1. r²SCAN's cells give 0.22, -1.20 and -0.41.", "r²SCAN+rVV10": -1.02, "PBEsol": -1.01, "HSE06": -0.54}, {"member": "amorphous ZrSiO₄", "note": "Its charge is +1. r²SCAN's cells give -3.26 and -3.86.", "r²SCAN": -3.56, "r²SCAN+rVV10": -4.03, "PBEsol": -3.5, "HSE06": -3.36, "DD-PBE0": -3.48}, {"member": "amorphous Zr₂Al₂O₇", "note": "Its charge is +1. r²SCAN's cells give 0.00 and -1.93.", "r²SCAN+rVV10": -1.53, "HSE06": -0.98, "DD-PBE0": -1.06}, {"member": "borophosphosilicate glass with three B and two P to 14 Si", "note": "Its charge is +1. r²SCAN's cells give -3.23 and -3.25.", "r²SCAN": -3.24, "r²SCAN+rVV10": -3.67, "PBEsol": -3.11, "HSE06": -3.22, "DD-PBE0": -3.75}, {"member": "borosilicate glass with four B to 15 Si", "note": "Its charge is +1. r²SCAN's cells give -3.26 and -3.37.", "r²SCAN": -3.32, "r²SCAN+rVV10": -3.72, "PBEsol": -3.12, "HSE06": -3.33, "DD-PBE0": -3.81}, {"member": "densified amorphous SiO₂", "note": "Its charge is +1. r²SCAN's cells give -2.39 and -3.39.", "r²SCAN": -2.89, "r²SCAN+rVV10": -3.36, "PBEsol": -2.83, "HSE06": -2.79, "DD-PBE0": -3.22}, {"member": "fluorosilicate glass (SiOF) with 7% F", "note": "Its charge is +1. r²SCAN's cells give -3.60, -3.55 and -3.45.", "r²SCAN": -3.53, "r²SCAN+rVV10": -3.92, "PBEsol": -3.34, "HSE06": -3.54, "DD-PBE0": -4.02}, {"member": "hydrogenated amorphous carbon (a-C:H) with 36% H", "note": "Its charge is +1. r²SCAN's cells give -0.95 and -1.60. Some have doubts on their site or state.", "r²SCAN": -1.28, "r²SCAN+rVV10": -1.72, "PBEsol": -1.25, "HSE06": -0.93, "DD-PBE0": -0.97}, {"member": "hydrogenated amorphous silicon carbide (SiC:H) with 42% H", "note": "Its charge is +1. r²SCAN's cells give -0.94, -0.68 and -1.41.", "r²SCAN": -1.01, "r²SCAN+rVV10": -1.45, "PBEsol": -1.13, "HSE06": -0.79, "DD-PBE0": -0.81}, {"member": "hydrogenated amorphous silicon carbonitride (SiCN:H) with 21% H", "note": "Its charge is +1. r²SCAN's cells give -1.00 and -1.73. Some have doubts on their site or state.", "r²SCAN+rVV10": -1.82, "PBEsol": -1.42, "DD-PBE0": -1.21}, {"member": "hydrogenated amorphous silicon carbonitride (SiCN:H) with 39% H", "note": "Some have doubts on their site or state.", "r²SCAN": -1.51, "r²SCAN+rVV10": -1.91, "PBEsol": -1.52, "HSE06": -1.39, "DD-PBE0": -1.47}, {"member": "hydrogenated amorphous silicon nitride (SiN:H) with 20% H", "note": "Its charge is +1. r²SCAN's cells give -1.31, -1.30, -1.30 and -2.08. Some have doubts on their site or state.", "r²SCAN": -1.5, "r²SCAN+rVV10": -1.97, "PBEsol": -1.6, "HSE06": -1.43, "DD-PBE0": -1.52}, {"member": "hydrogenated amorphous silicon, with 10% H", "note": "Its charge is +1. r²SCAN's cells give -2.23, -0.96 and -2.55. Some have doubts on their site or state.", "r²SCAN": -1.92, "r²SCAN+rVV10": -2.32, "PBEsol": -2.07, "HSE06": -1.72, "DD-PBE0": -1.63}, {"member": "organosilicate glass (SiCOH) with CH₂ as a quarter of its bridges", "note": "Its charge is +1. r²SCAN's cells give -2.58, -2.55 and -2.30.", "r²SCAN": -2.48, "r²SCAN+rVV10": -2.87, "PBEsol": -2.37, "HSE06": -2.43, "DD-PBE0": -2.73}, {"member": "organosilicate glass (SiCOH) with one methyl group to three Si", "note": "Its charge is +1. r²SCAN's cells give -2.90, -2.77 and -2.83.", "r²SCAN": -2.83, "r²SCAN+rVV10": -3.18, "PBEsol": -2.68, "HSE06": -2.85, "DD-PBE0": -3.25}, {"member": "organosilicate glass (SiCOH) with two methyl groups to three Si", "note": "Its charge is +1. r²SCAN's cells give -2.68, -3.06, -2.75 and -2.87.", "r²SCAN": -2.84, "r²SCAN+rVV10": -3.24, "PBEsol": -2.72, "HSE06": -2.81, "DD-PBE0": -3.24}, {"member": "phosphosilicate glass with one P to eight Si", "note": "Its charge is +1. r²SCAN's cells give -2.92, -3.36 and -3.07.", "r²SCAN": -3.11, "r²SCAN+rVV10": -3.53, "PBEsol": -2.98, "HSE06": -3.08, "DD-PBE0": -3.48}, {"member": "porous organosilicate glass (SiCOH) with two methyl groups to three Si", "note": "Its charge is +1. r²SCAN's cells give -2.88, -2.68 and -2.50.", "r²SCAN": -2.69, "r²SCAN+rVV10": -2.98, "PBEsol": -2.59, "HSE06": -2.86, "DD-PBE0": -3.44}, {"member": "silicon-rich hydrogenated amorphous silicon nitride (SiN:H) with 13% H", "note": "Its charge is +1. r²SCAN's cells give -2.00 and -1.64. Some have doubts on their site or state.", "r²SCAN": -1.82, "r²SCAN+rVV10": -2.29, "PBEsol": -1.82, "HSE06": -1.58, "DD-PBE0": -1.6}]}]}